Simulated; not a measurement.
{"material": "amorphous Si₇₀Al₃₀ oxynitride with 17% N", "family": "silicate, aluminate and oxynitride glasses", "design": {"Al": 30, "Mg": 0, "Sr": 0, "La": 0, "Y": 0, "Sc": 0, "Ta": 0, "Ti": 0, "nitrogen": 17}, "nominal_atomic_percent": {"Si": 25.88, "Al": 11.09, "O": 52.32, "N": 10.72}, "method": "One small cell of this glass, which a learned potential quenched from the melt. r²SCAN in the DFT code relaxed the atoms without spin, in a cell whose volume the potential had set, and HSE06 was run on the result. A gap lies between a cell's highest filled and lowest empty levels at Γ, so tail and defect states count. The formation energy is from the elements' crystals and O₂ and N₂ molecules, with no correction. The quench is many orders of magnitude faster than any real melt's, and the glass has no hydrogen or pores, so a deposited film may be denser or lighter. This composition may crystallise, unmix or lose nitrogen when it is really melted.", "check_against_measurements": "None of these values has been checked against measurements.", "atoms_in_the_cell": {"Al": 9, "N": 9, "O": 42, "Si": 21}, "shows_crystalline_order": false, "formation_energy_ev_per_atom": -2.517, "r2scan_gap_ev": 3.696, "hse06_gap_ev": 4.618, "relaxation": {"converged": true, "steps": 13, "energy_change_ev": -0.152, "largest_force_left_ev_per_angstrom": 0.021}, "structure_from_the_learned_potential": {"cubic_cell_side_angstrom": 10.24, "positions_angstrom": {"Al": [[1.736, 3.151, 8.84], [8.527, 7.361, 0.945], [4.523, 4.075, 8.634], [7.065, 3.767, 9.331], [7.48, 1.352, 6.07], [1.411, 0.99, 2.29], [0.299, 5.36, 6.093], [3.952, 1.073, 7.826], [6.59, 3.997, 6.197]], "N": [[5.563, 0.13, 0.86], [3.083, 0.252, 2.051], [10.217, 9.504, 8.774], [1.904, 5.047, 3.127], [0.752, 5.009, 7.941], [5.551, 0.183, 8.224], [1.115, 4.136, 0.084], [1.184, 2.706, 2.744], [3.481, 2.626, 8.633]], "O": [[4.434, 8.324, 9.582], [8.465, 6.513, 2.805], [9.489, 6.377, 10.11], [4.184, 6.711, 4.317], [2.04, 8.748, 0.326], [4.705, 2.714, 1.671], [0.815, 0.053, 3.605], [0.618, 0.709, 0.773], [0.626, 10.054, 6.226], [9.594, 4.505, 1.808], [2.349, 7.561, 2.677], [4.296, 5.395, 2.084], [9.196, 6.177, 5.318], [6.037, 5.458, 5.602], [6.82, 4.508, 2.013], [6.743, 2.208, 9.891], [8.494, 0.849, 7.404], [6.133, 3.957, 7.85], [2.185, 7.452, 8.304], [1.872, 6.102, 5.982], [7.814, 10.11, 9.753], [5.277, 7.998, 6.479], [0.509, 3.664, 5.17], [3.823, 0.982, 6.083], [5.94, 2.499, 5.493], [5.503, 4.521, 10.125], [8.396, 3.812, 3.868], [9.168, 8.75, 4.526], [9.089, 1.312, 4.821], [9.646, 8.639, 1.186], [6.868, 7.52, 4.482], [3.333, 3.042, 4.608], [4.495, 8.199, 1.841], [2.596, 9.991, 8.251], [0.935, 1.813, 8.022], [6.591, 10.16, 5.721], [8.224, 3.186, 6.206], [6.838, 7.774, 0.663], [7.612, 8.64, 7.643], [3.604, 5.372, 8.001], [5.019, 1.12, 3.586], [8.692, 4.185, 9.178]], "Si": [[0.959, 4.118, 1.778], [3.222, 6.193, 3.09], [1.917, 3.569, 3.99], [2.986, 8.818, 1.88], [4.605, 1.065, 1.998], [9.241, 2.974, 4.936], [4.491, 1.857, 4.932], [8.273, 4.822, 2.626], [10.075, 10.082, 4.801], [5.266, 4.244, 1.489], [2.924, 8.581, 9.125], [6.387, 0.68, 9.684], [10.062, 5.004, 9.457], [0.97, 0.246, 7.76], [5.489, 8.631, 0.649], [2.199, 5.988, 7.575], [5.526, 6.927, 5.232], [0.322, 9.494, 0.228], [6.187, 9.279, 7.016], [8.46, 7.288, 4.391], [8.552, 9.795, 8.35]]}}, "structure_relaxed_by_dft": {"cubic_cell_side_angstrom": 10.24, "positions_angstrom": {"Al": [[1.805, 2.81, 9.15], [8.567, 7.418, 0.952], [4.461, 3.981, 8.703], [7.038, 3.758, 9.334], [7.469, 1.36, 6.093], [1.417, 0.998, 2.252], [0.263, 5.476, 6.074], [4.003, 1.026, 7.883], [6.545, 4.001, 6.222]], "N": [[5.599, 0.13, 0.877], [3.091, 0.246, 2.032], [10.233, 9.484, 8.736], [1.913, 5.045, 3.092], [0.559, 5.275, 7.893], [5.634, 0.191, 8.211], [1.076, 4.102, 0.045], [1.218, 2.713, 2.706], [3.549, 2.45, 8.91]], "O": [[4.481, 8.335, 9.57], [8.466, 6.563, 2.783], [9.511, 6.388, 10.177], [4.176, 6.719, 4.313], [2.056, 8.724, 0.289], [4.727, 2.718, 1.711], [0.77, 0.044, 3.533], [0.723, 0.749, 0.661], [0.635, 10.062, 6.165], [9.596, 4.511, 1.837], [2.342, 7.564, 2.64], [4.287, 5.386, 2.089], [9.169, 6.268, 5.285], [6.01, 5.481, 5.654], [6.825, 4.539, 2.02], [6.79, 2.198, 9.917], [8.509, 0.848, 7.399], [6.056, 3.871, 7.868], [2.281, 7.418, 8.247], [1.91, 6.042, 5.95], [7.852, 10.085, 9.748], [5.28, 8.014, 6.473], [0.486, 3.712, 5.159], [3.813, 1.032, 6.144], [5.917, 2.506, 5.508], [5.49, 4.509, 10.139], [8.363, 3.873, 3.904], [9.111, 8.812, 4.506], [9.089, 1.354, 4.821], [9.678, 8.723, 1.179], [6.825, 7.539, 4.448], [3.303, 3.041, 4.617], [4.503, 8.183, 1.822], [2.617, 9.948, 8.215], [0.985, 1.763, 8.014], [6.612, 10.161, 5.699], [8.195, 3.187, 6.227], [6.866, 7.78, 0.669], [7.64, 8.631, 7.607], [3.451, 5.168, 8.016], [4.963, 1.102, 3.618], [8.65, 4.213, 9.196]], "Si": [[0.951, 4.13, 1.756], [3.215, 6.204, 3.083], [1.916, 3.584, 3.974], [3.007, 8.816, 1.853], [4.622, 1.062, 2.008], [9.222, 3.015, 4.958], [4.469, 1.861, 4.959], [8.278, 4.863, 2.633], [10.055, 10.117, 4.756], [5.274, 4.25, 1.503], [2.964, 8.545, 9.092], [6.438, 0.678, 9.7], [10.023, 5.042, 9.411], [0.993, 0.202, 7.708], [5.514, 8.639, 0.652], [2.135, 5.939, 7.567], [5.511, 6.942, 5.236], [0.373, 9.509, 0.176], [6.224, 9.28, 6.997], [8.417, 7.348, 4.357], [8.566, 9.782, 8.33]]}}, "run_times": ["a learned potential's quench at 7 K/ps in LAMMPS, 4 melts to a run, 4 runs (398 to 403 atoms): 4,149 to 4,191 s each on 4 vCPUs (AMD EPYC).", "a learned potential's quench of 6 small cells in LAMMPS (81 atoms): 197 s on 4 vCPUs (AMD EPYC).", "r²SCAN relaxation, 6 runs (79 to 81 atoms): 24 to 99 s each on 16 vCPUs (Intel Xeon).", "r²SCAN single point, 6 runs (79 to 81 atoms): 8 to 15 s each on 16 vCPUs (Intel Xeon).", "HSE06 single point, 6 runs (79 to 81 atoms): 17 to 40 s each on 16 vCPUs (AMD EPYC, Intel Xeon)."]}